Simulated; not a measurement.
{"material": "Pm-3m NbRh₃(111) on R-3 Te₄O₉(0001)", "family": "metals on semiconductors and insulators", "design": {"substrate": "Te4O9", "film": "NbRh3", "fit": 1}, "method": "One abrupt interface between two stoichiometric slabs in vacuum, at 0 K, with the film strained to the substrate. Indices are on the axes of each space group's standard setting. Each crystal was relaxed beforehand in r²SCAN+rVV10 in VASP. The learned potential PET-MAD ranked its faces and endings, and with D3 chose the arrangement, and but for magnetic metals and some other magnets set the film's thinning and inner displacements and each slab's far face, which DFT holds as they are. r²SCAN+rVV10 in our DFT code (PAW, 480 eV, dipole correction) relaxed up to 6 Å on each side of the interface, and the same atoms of each slab alone, for up to three pairs of endings. The values are those of the pair with the highest work of separation less the cost of its two cuts, which is the potential's less what the bare slabs gain in DFT. Band edges are those of the unstrained bulk crystals in HSE06, plus any spin–orbit shift from r²SCAN in VASP, lined up by the atoms' potentials in each slab's middle, and followed to the interface along any field there.", "check_against_measurements": {"summary": "The barriers were compared with published measurements on 249 pairs, whatever face was measured and with a pair's two barriers related by its measured gap, and were 0.45 eV off for electrons and 0.53 for holes (root mean square), with the largest misses on wide gaps. Their differences between two substrates under one metal beat predicting none, though for electrons only narrowly without the gaps of over 5 eV, but those between two metals on one substrate didn't: they were 0.44 eV off against 0.38, though 70% of those measured at 0.2 eV or more had the right sign. The works were compared with those of 62 pairs, mostly from liquid drops on ceramics or glass and then raised by 28% (the median by which the solid metals' calculated surface energies exceed their liquids' measured surface tensions), and were 0.76 J/m² too high on average, most of all on nitrides, SiC and diamond, and their differences were worse than predicting none (1.04 against 0.54 J/m²). The dipole is unchecked. Where two metals' barriers were calculated to differ by 0.65 eV or more, the measured difference was typically a third of that, so a ranking of metals is the calculation's, and may not hold in real contacts. The 25 electron barriers that were calculated at 0.6 eV or less, with 1.5 eV or more for holes, were 0.5 eV too low on average. About a fifth of the library was added after this comparison: most of its magnets, ordered alloys and semimetals, every crystal of over 24 atoms, and those with Pr, Nd or a noble gas. Eleven electron barriers with those metals, seven of them Cr's, were then 0.77 eV off, or 0.43 without Cr on BN, which was 2.2 eV too low. Three more were stopped unfinished.", "properties": {"electron barrier": {"bar": "missed, with an error in a change of substrate of 0.63 eV, against a bar of 0.40 and 1.31 for predicting no change", "least_change_taken_as_resolved": "0.65 eV"}, "hole barrier": {"bar": "missed, with an error in a change of substrate of 0.80 eV, against a bar of 0.40 and 1.71 for predicting no change", "least_change_taken_as_resolved": "0.8 eV"}}, "failed": {"a barrier's change between two metals on one substrate": "an error of 0.44 eV, against a bar of 0.40 and 0.38 for predicting no change", "work of separation": "an error in a change of 1.04 J/m², against a bar of 0.45 and 0.54 for predicting no change"}}, "known_limit": "Against measurements of liquid metals on crystals with a gap, this method's works of separation did worse than predicting no change. They are those of ideal, clean faces, and can be many times the measured ones, above all on diamond, SiC and nitrides.", "warnings": ["Only those faces of Te₄O₉ that have small cells were tried, so it may have one of lower energy.", "Nothing tests how far the two crystals would react in time, or whether this interface could be grown. Other faces, endings or oxygen contents can give very different values."], "caution": "Some of these results are doubtful; see the notes after them.", "substrate": {"formula": "Te4O9", "space_group": "R-3", "lattice_lengths_A": [9.298, 9.298, 14.438], "face": "(0001)", "cells_in_the_ending": 1, "outer_planes_before_relaxing": "Te₃O₃, O₆ at 0.5 Å, Te at 1.1 Å, Te at 1.6 Å", "on_the_relaxed_bare_face": "each element's outermost atom lies at a depth of 0.0 Å for O and 0.2 Å for Te", "hse06_gap_eV": 3.62, "r2scan_rvv10_gap_without_spin_orbit_coupling_eV": 2.86, "spin_orbit_coupling_included": true, "bare_ionisation_energy_eV": 7.42, "bare_electron_affinity_eV": 3.8}, "film": {"formula": "NbRh3", "space_group": "Pm-3m", "lattice_lengths_A": [3.86, 3.86, 3.86], "face": "(111)", "cells_in_the_ending": 1, "outer_planes_before_relaxing": "NbRh₃, NbRh₃ at 2.2 Å", "on_the_relaxed_bare_face": "each element's outermost atom lies at a depth of 0.0 Å for Rh and 0.1 Å for Nb", "note": "The lattice lengths are the unstrained crystal's, and the bare levels the strained film's.", "bare_work_function_eV": 5.15}, "fit": "3 cells of NbRh₃(111) on 1 of Te₄O₉(0001), with [1-21] along [11-20], in 74.9 Å² and 176 atoms; the film is strained by −1.7% and −1.7% in the plane and +1.1% along its normal", "values": {"electron_barrier_eV": 1.01, "hole_barrier_eV": 2.61, "work_of_separation_J_per_m2": 1.73, "shortest_distance_across_A": 1.91, "interface_dipole_eV": 0.34}, "standard_errors": {}, "definitions": {"electron_barrier_eV": "The substrate's conduction edge less the Fermi level.", "hole_barrier_eV": "The Fermi level less the substrate's valence edge.", "work_of_separation_J_per_m2": "The energy to part the interface into two relaxed slabs, with the film still strained.", "shortest_distance_across_A": "The shortest distance between an atom of the substrate and one of the film.", "interface_dipole_eV": "How far joining raises the film's levels against the substrate's, from where a common vacuum level puts them."}, "search": ["the learned potential PET-MAD, with D3's dispersion, relaxed 32 placings, and has a work of separation of 1.90 J/m² for this one", "Te₄O₉ ends, before relaxing and in one cell of its face, in Te₃O₃, O₆ at 0.5 Å, Te at 1.1 Å, Te at 1.6 Å", "NbRh₃ ends, before relaxing and in one cell of its face, in NbRh₃, NbRh₃ at 2.2 Å"], "other_endings": [], "bonding": "shortest distance across 1.91 Å (Nb–O, the film's atom first); contacts within 1.17 times their covalent radii and 0.7 Å of both atoms' shortest: Nb–O 2.7 per nm² at 1.91–1.94 Å, Rh–O 5.3 per nm² at 2.12–2.23 Å, Rh–Te 2.7 per nm² at 2.57 Å, Nb–Te 1.3 per nm² at 2.87 Å", "structure": {"cell_A": [[9.298, 0.0, 0.0], [-4.649, 8.052, 0.0], [0.0, 0.0, 44.8]], "symbols": "O O O Te Te Te O O O O O O Te Te O O O O O O Te Te Te O O O O O O Te Te Te O O O O O O Te Te O O O O O O Te Te Te O O O O O O Te Te Te O O O O O O Te Te O O O O O O Te Te Te O O O O O O Te Te Te O O O O O O Te Te O O O O O O Te Te Te O O O Nb Rh Rh Rh Nb Rh Rh Rh Nb Rh Rh Rh Nb Rh Rh Rh Nb Rh Rh Rh Nb Rh Rh Rh Nb Rh Rh Rh Nb Rh Rh Rh Nb Rh Rh Rh Nb Rh Rh Rh Nb Rh Rh Rh Nb Rh Rh Rh Nb Rh Rh Rh Nb Rh Rh Rh Nb Rh Rh Rh Nb Rh Rh Rh Nb Rh Rh Rh Nb Rh Rh Rh", "substrate_atoms": 104, "positions_from_the_learned_potential_A": [[1.53, 0.21, 6.99], [4.07, 6.62, 6.99], [8.35, 1.22, 6.99], [7.19, 2.8, 7.27], [3.48, 0.42, 7.27], [3.28, 4.83, 7.27], [1.52, 5.61, 7.39], [-0.55, 3.93, 7.4], [-0.98, 6.56, 7.4], [2.5, 2.9, 7.78], [5.91, 4.44, 7.78], [5.54, 0.71, 7.78], [0.0, 0.0, 8.11], [0.0, 5.37, 8.6], [7.01, 2.43, 9.13], [3.24, 0.77, 9.13], [3.69, 4.86, 9.13], [3.14, 7.74, 9.32], [0.48, 1.47, 9.32], [-3.61, 6.9, 9.31], [2.09, 2.48, 9.6], [5.75, 5.01, 9.6], [6.11, 0.57, 9.6], [-1.53, 5.22, 9.74], [0.64, 6.77, 9.74], [0.9, 4.12, 9.73], [6.18, 2.83, 11.88], [4.01, 1.29, 11.88], [3.76, 3.94, 11.88], [2.55, 5.54, 12.05], [-1.12, 3.08, 12.05], [-1.42, 7.49, 12.05], [1.52, 0.26, 12.25], [4.11, 6.61, 12.25], [8.32, 1.18, 12.25], [-2.27, 5.6, 12.55], [1.34, 7.22, 12.55], [0.93, 3.29, 12.55], [4.65, 2.68, 13.0], [4.65, 8.05, 13.44], [2.27, 5.13, 13.88], [-1.34, 3.52, 13.88], [-0.93, 7.45, 13.88], [3.13, 2.43, 14.18], [5.18, 4.13, 14.18], [5.63, 1.5, 14.18], [-2.55, 5.2, 14.39], [1.12, 7.66, 14.39], [1.42, 3.25, 14.39], [3.12, 7.91, 14.55], [0.64, 1.4, 14.55], [-3.76, 6.8, 14.55], [1.53, 5.51, 16.7], [-0.64, 3.97, 16.7], [-0.89, 6.62, 16.7], [2.55, 0.17, 16.86], [3.53, 5.76, 16.86], [7.88, 2.12, 16.86], [6.17, 2.94, 17.07], [4.11, 1.24, 17.07], [3.67, 3.87, 17.07], [7.03, 0.24, 17.37], [1.34, 1.85, 17.37], [5.58, 5.97, 17.37], [-0.0, 5.37, 17.81], [4.65, 2.68, 18.25], [-2.38, 7.82, 18.7], [3.31, 6.21, 18.7], [-0.93, 2.08, 18.7], [-1.52, 5.11, 18.99], [0.54, 6.81, 18.99], [0.98, 4.18, 18.99], [2.1, 7.88, 19.2], [1.12, 2.29, 19.2], [-3.23, 5.93, 19.2], [3.12, 2.54, 19.37], [5.29, 4.08, 19.37], [5.54, 1.43, 19.37], [1.61, 0.19, 21.44], [4.05, 6.62, 21.49], [8.41, 1.25, 21.6], [7.13, 2.82, 21.63], [3.57, 0.38, 21.62], [3.28, 4.8, 21.71], [1.6, 5.72, 21.79], [-0.62, 3.89, 21.63], [-1.04, 6.56, 21.95], [2.14, 3.02, 22.39], [6.05, 4.6, 22.3], [5.67, 0.47, 22.25], [-4.58, 8.03, 22.64], [0.05, 5.29, 22.98], [6.88, 2.51, 23.54], [3.39, 0.84, 23.48], [3.7, 4.76, 23.58], [3.02, 7.97, 24.39], [0.88, 1.49, 24.5], [5.5, 6.47, 24.67], [2.43, 2.55, 24.21], [5.82, 4.53, 24.21], [5.92, 0.59, 24.13], [-1.62, 5.01, 24.58], [0.59, 6.83, 24.46], [1.18, 4.11, 24.83], [8.49, 1.34, 37.72], [6.18, 5.35, 37.81], [-0.82, 4.02, 37.81], [6.18, 2.69, 37.81], [6.94, 4.02, 35.68], [4.62, 8.04, 35.58], [6.94, 1.34, 35.57], [-0.03, 2.68, 35.57], [0.74, 4.02, 33.34], [7.72, 2.68, 33.34], [0.74, 1.34, 33.34], [-1.58, 5.36, 33.34], [8.5, 1.33, 31.15], [6.16, 5.36, 31.1], [-0.8, 4.02, 31.11], [6.17, 2.67, 31.12], [6.97, 4.01, 28.81], [4.61, 8.05, 28.85], [6.96, 1.32, 28.88], [-0.02, 2.66, 28.89], [0.73, 4.05, 26.68], [7.7, 2.68, 26.69], [5.37, 4.0, 26.71], [-1.57, 5.36, 26.65], [3.84, 4.02, 37.72], [1.53, 8.03, 37.81], [3.83, 6.7, 37.81], [1.53, 5.37, 37.81], [2.29, 6.7, 35.68], [4.62, 2.67, 35.58], [2.29, 4.02, 35.57], [4.62, 5.36, 35.57], [5.39, 6.7, 33.34], [3.07, 5.36, 33.34], [5.39, 4.02, 33.34], [3.07, 8.05, 33.34], [3.84, 4.03, 31.16], [1.52, 8.04, 31.1], [3.84, 6.71, 31.1], [1.52, 5.37, 31.11], [2.3, 6.69, 28.74], [4.62, 2.68, 28.94], [2.3, 4.02, 28.88], [4.62, 5.36, 28.87], [5.39, 6.73, 26.57], [3.07, 5.38, 26.66], [0.69, 6.74, 26.6], [7.72, 0.02, 26.56], [-0.81, 6.71, 37.72], [1.53, 2.66, 37.81], [3.83, 1.34, 37.81], [1.53, 0.01, 37.81], [2.29, 1.33, 35.68], [-0.03, 5.36, 35.58], [-2.36, 6.7, 35.57], [-0.03, 8.05, 35.57], [5.39, 1.34, 33.34], [-1.58, 8.05, 33.34], [0.74, 6.7, 33.34], [3.07, 2.68, 33.34], [-0.81, 6.7, 31.16], [1.52, 2.68, 31.11], [3.84, 1.33, 31.12], [-3.13, 8.04, 31.1], [2.28, 1.31, 28.8], [-0.03, 5.37, 28.89], [-2.36, 6.68, 28.86], [-0.03, 8.02, 28.89], [5.38, 1.35, 26.85], [-1.6, 8.05, 26.69], [0.72, 1.36, 26.61], [3.12, 2.67, 26.72]], "relaxed_positions_A": [[1.53, 0.21, 6.99], [4.07, 6.62, 6.99], [8.35, 1.22, 6.99], [7.19, 2.8, 7.27], [3.48, 0.42, 7.27], [3.28, 4.83, 7.27], [1.52, 5.61, 7.39], [-0.55, 3.93, 7.4], [-0.98, 6.56, 7.4], [2.5, 2.9, 7.78], [5.91, 4.44, 7.78], [5.54, 0.71, 7.78], [0.0, 0.0, 8.11], [0.0, 5.37, 8.6], [7.01, 2.43, 9.13], [3.24, 0.77, 9.13], [3.69, 4.86, 9.13], [3.14, 7.74, 9.32], [0.48, 1.47, 9.32], [-3.61, 6.9, 9.31], [2.09, 2.48, 9.6], [5.75, 5.01, 9.6], [6.11, 0.57, 9.6], [-1.53, 5.22, 9.74], [0.64, 6.77, 9.74], [0.9, 4.12, 9.73], [6.18, 2.83, 11.88], [4.01, 1.29, 11.88], [3.76, 3.94, 11.88], [2.55, 5.54, 12.05], [-1.12, 3.08, 12.05], [-1.42, 7.49, 12.05], [1.52, 0.26, 12.25], [4.11, 6.61, 12.25], [8.32, 1.18, 12.25], [-2.27, 5.6, 12.55], [1.34, 7.22, 12.55], [0.93, 3.29, 12.55], [4.65, 2.68, 13.0], [4.65, 8.05, 13.44], [2.27, 5.13, 13.88], [-1.34, 3.52, 13.88], [-0.93, 7.45, 13.88], [3.13, 2.43, 14.18], [5.18, 4.13, 14.18], [5.63, 1.5, 14.18], [-2.55, 5.2, 14.39], [1.12, 7.66, 14.39], [1.42, 3.25, 14.39], [3.12, 7.91, 14.55], [0.64, 1.4, 14.55], [-3.76, 6.8, 14.55], [1.53, 5.51, 16.7], [-0.64, 3.97, 16.7], [-0.89, 6.62, 16.7], [2.55, 0.17, 16.86], [3.53, 5.76, 16.86], [7.88, 2.12, 16.86], [6.17, 2.94, 17.07], [4.11, 1.24, 17.07], [3.67, 3.87, 17.07], [7.03, 0.24, 17.37], [1.34, 1.85, 17.37], [5.58, 5.97, 17.37], [0.0, 5.37, 17.81], [4.65, 2.68, 18.25], [-2.38, 7.82, 18.7], [3.31, 6.21, 18.7], [-0.93, 2.08, 18.7], [-1.52, 5.11, 18.99], [0.54, 6.81, 18.99], [0.98, 4.18, 18.99], [2.1, 7.88, 19.2], [1.12, 2.29, 19.2], [-3.23, 5.93, 19.2], [3.12, 2.54, 19.37], [5.29, 4.08, 19.37], [5.54, 1.43, 19.37], [1.61, 0.17, 21.42], [4.07, 6.6, 21.51], [8.41, 1.22, 21.54], [7.16, 2.8, 21.67], [3.56, 0.4, 21.66], [3.28, 4.79, 21.76], [1.63, 5.71, 21.86], [-0.61, 3.87, 21.64], [-1.02, 6.57, 21.94], [2.19, 3.01, 22.42], [6.06, 4.56, 22.36], [5.65, 0.47, 22.26], [-4.57, 8.03, 22.63], [0.03, 5.32, 23.01], [6.95, 2.43, 23.55], [3.35, 0.84, 23.51], [3.75, 4.75, 23.61], [3.03, 7.91, 24.38], [0.86, 1.5, 24.51], [5.51, 6.48, 24.64], [2.4, 2.54, 24.25], [5.81, 4.57, 24.25], [5.97, 0.58, 24.13], [-1.64, 4.99, 24.6], [0.55, 6.85, 24.44], [1.19, 4.11, 24.8], [8.49, 1.34, 37.74], [6.18, 5.35, 37.83], [-0.82, 4.02, 37.84], [6.18, 2.69, 37.84], [6.94, 4.02, 35.71], [4.62, 8.05, 35.6], [6.94, 1.34, 35.6], [-0.03, 2.68, 35.6], [0.75, 4.02, 33.37], [7.72, 2.68, 33.37], [0.75, 1.34, 33.37], [-1.58, 5.36, 33.37], [8.5, 1.33, 31.15], [6.16, 5.36, 31.12], [-0.81, 4.02, 31.13], [6.17, 2.68, 31.15], [6.96, 4.02, 28.84], [4.63, 8.05, 28.87], [6.96, 1.33, 28.87], [-0.02, 2.68, 28.9], [0.73, 4.06, 26.66], [7.71, 2.69, 26.71], [5.37, 3.99, 26.71], [-1.59, 5.36, 26.69], [3.84, 4.03, 37.74], [1.53, 8.04, 37.83], [3.83, 6.71, 37.84], [1.53, 5.38, 37.84], [2.29, 6.7, 35.71], [4.62, 2.68, 35.6], [2.29, 4.02, 35.6], [4.62, 5.37, 35.6], [5.39, 6.71, 33.37], [3.07, 5.36, 33.37], [5.39, 4.02, 33.37], [3.07, 8.05, 33.37], [3.85, 4.03, 31.16], [1.52, 8.04, 31.12], [3.84, 6.7, 31.12], [1.52, 5.37, 31.13], [2.3, 6.71, 28.77], [4.62, 2.68, 28.94], [2.29, 4.03, 28.9], [4.62, 5.39, 28.87], [5.39, 6.74, 26.56], [3.07, 5.38, 26.71], [0.68, 6.72, 26.63], [7.72, 0.02, 26.61], [-0.8, 6.71, 37.74], [1.53, 2.67, 37.83], [3.83, 1.34, 37.84], [1.53, 0.01, 37.84], [2.29, 1.34, 35.71], [-0.03, 5.36, 35.6], [-2.36, 6.71, 35.6], [-0.03, 8.05, 35.6], [5.39, 1.34, 33.37], [-1.58, 8.05, 33.37], [0.75, 6.71, 33.37], [3.07, 2.68, 33.37], [-0.81, 6.7, 31.16], [1.52, 2.68, 31.13], [3.84, 1.33, 31.15], [-3.13, 8.05, 31.13], [2.28, 1.32, 28.83], [-0.03, 5.37, 28.91], [-2.36, 6.69, 28.89], [-0.03, 8.04, 28.89], [5.37, 1.35, 26.83], [-1.6, 8.05, 26.72], [0.72, 1.36, 26.63], [3.12, 2.66, 26.72]], "largest_force_eV_per_A": 0.037}, "notes_on_the_results": {"warnings": ["The crystals have begun to react or mix, and the values include that. These atoms have lost at least half of their shortest bonds to their own crystal, and are bonded to the other: 1 O of Te₄O₉ (from Te to Rh) and 1 O of Te₄O₉ (from Te to Nb)."]}, "run_times": ["structure search with the learned potential PET-MAD and D3 (176 atoms): 714 s on 16 vCPUs (AMD EPYC).", "r²SCAN+rVV10 potentials and edges of a bulk crystal in our DFT code (26 atoms): 13 s on 16 vCPUs (AMD EPYC).", "HSE06 band edges of a bulk crystal in our DFT code (26 atoms): 14 s on 60 vCPUs (Intel Xeon).", "r²SCAN+rVV10 relaxation of a slab in our DFT code, 3 runs (72 to 176 atoms): 29 to 447 s each on 16 vCPUs (AMD EPYC).", "r²SCAN+rVV10 single point of a slab in our DFT code (176 atoms): 228 s on 60 vCPUs (Intel Xeon).", "r²SCAN+rVV10 single point of a slab in our DFT code, 2 runs (72 to 104 atoms): 38 to 81 s each on 16 vCPUs (AMD EPYC)."]}